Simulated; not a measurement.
{"film": "amorphous In–Ga–Zn oxide (In:Ga:Zn = 1:1:2)", "defect": "one H in an oxygen vacancy", "series": "Single H atoms in oxygen vacancies in amorphous In–Ga–Zn oxide (In:Ga:Zn = 1:1:2), from site to site", "method": "Plane-wave PAW DFT in our DFT code, at the one k-point (¼, ¼, ¼) and at the film's own fixed lattice. r²SCAN found the structures, with the middle of a smooth cutoff at 330 eV in the searches and then at 540 eV. HSE06, DD-PBE0 and HISS are single points at those structures, at 510 eV. DD-PBE0 has 1/ε∞ = 0.28 of exact exchange, by the film's calculated ε∞, and HISS is a double range-separated hybrid. An even number of electrons was relaxed without spin, and then tested for a lower magnetic state in r²SCAN, but in the hybrids only at saddles with a narrow gap. \"HSE06, relaxed\" is no single point, but has each structure converged again in HSE06. At each charge DFT relaxed starting structures about the site, and for a full shell that stayed there a learned potential proposed more. The lowest form at the site was taken, which needn't be the lowest in the cell. Where hops were searched, it then settled, step by step, into any lower minimum that it reaches with its electrons kept, either over less than 0.2 eV or, if that minimum is no hop away, by a way no higher than its lowest hop. Values are for the settled form unless they say otherwise. Only forms with the H on metal were searched, and a hydroxyl beside trapped electrons may lie lower. Further electrons count as the defect's if a metal within 4.2 Å of the H has a good share of them, so their trap may be a new bond beside it. Some starts at −1 moved metals or an O by 1 to 3 Å to make room for one, and how fast such a form arises is unknown. The learned potential followed up only the first round of those starts, and only where that gave a new or lower form. A hop moves an O or H by over 1.5 Å to another site, or changes what an H is bonded to. It keeps any trapped electrons at every minimum and saddle on its way, and in r²SCAN has a barrier back of at least 0.15 eV. Its barrier is r²SCAN's highest saddle over the start, with no zero-point energy or correction for images. Where it has several, those within 0.1 eV of that one were tested too, and some lower ones, as where its prefactor is large. Its rate adds the waiting time over any of them that lengthens the wait by a quarter or more in some method. An untested one may still be the slowest. A rate is along that one way, and counts no time in any minimum but the start. A hop's end may fall further. A single hop may be undone, so these aren't the activation energies of diffusion. Climbing-image nudged elastic bands (NEBs) ran towards the likeliest neighbouring minima. A saddle was sought at each hump, and any that converged was relaxed down both sides, until saddles, or NEBs with no hump, joined the two ends, or a few rounds had run. The lowest hops found are given, with each sort of end in turn. Rates are from harmonic transition-state theory with quantum modes and no thermal expansion, times Skodje and Truhlar's tunnelling factor for a parabolic barrier. A prefactor is one saddle's rate divided by exp(−barrier/kT), so it includes the zero-point energy, which the barrier leaves out. Every method's rate has r²SCAN's prefactor, in which any other mode within 15 cm⁻¹ of zero counts as 15. The modes are the whole cell's, at the lower cutoff. Structures and charges are r²SCAN's. In, Ga and Zn count as bonded to O within 2.65, 2.35 and 2.5 Å, and to H within 2.45, 2.2 and 2.25. A bond to O is broken or made if it passes that by 0.15 Å on both sides. Coordinates are in Å from the O, the vacant site, the H or the middle of two H.", "film's_making": "The film is modelled by 8 cubic, periodic and stoichiometric cells of 162 atoms, with no surface and no hydrogen of their own. A learned potential cooled each from a melt, at 30 K/ps from 1,900 to 700 K, at no pressure. Most compositions were cooled more slowly, but those like this one then tend to crystallise. r²SCAN relaxed the cells to zero pressure, though a cube keeps a shear stress of about 1 GPa, and aged them: it put a vacancy (neutral, and +2) or a proton at each O, or a hydride beside each metal atom, relaxed, undid that and relaxed again, and kept any form that was over 0.04 eV lower with no O–O or metal–metal bond. A wider search can still find lower ones. A sputtered or ALD film isn't made so, and its structure may differ.", "known_errors": "At 34 sites r²SCAN's search was repeated with twice the effort and another seed. Of their 50 lowest barriers, 37 stayed within 0.05 eV. The rest moved by a median of 24%, and three several-fold, mostly as the defect began in another form. At the full cutoff and with opposite finite differences, 12 hops' r²SCAN prefactors moved by 0.08 of a decade (root mean square; 20%), but the harmonic approximation itself wasn't tested. Converged again in cells eight times as large, in r²SCAN at the lower cutoff, 61 barriers moved by 0.10 eV (root mean square; 12% of their mean), and most where the defect rearranges the film widely. Nine more had saddles whose filled level lay over r²SCAN's conduction edge or within 0.3 eV of it, and at least four of those ionised. Even with their electrons kept at the defect, the nine fell by 25% on average (17% in HSE06 at those structures), and two by over 75%. At the same structures, 31 r²SCAN barriers differed in VASP by 0.05 eV (root mean square; 6%). Against the RPA at the same structures, 36 barriers of defects with H were on average 12% lower in r²SCAN, and 7 to 8% in HSE06 and DD-PBE0, while HISS's scattered by 12%. For 24 of bare vacancies, the root mean square difference was 5% in HSE06 and DD-PBE0, 10% in r²SCAN and 14% in HISS.", "lab_check": "We found no measured barrier or rate that is known to be this defect's, so these values are unchecked. Models of films' anneals and transistors' drift that were built on like calculations have missed their tests against measurements.", "cell": {"atoms": "In18 Ga18 Zn36 O90", "side_Å": 12.81, "film's_density_g/cm³": 5.67}, "site": "cell 1, site 81 (GaZn2), an O that was chosen at random, apart from its cell's others, but its defect then led to a lower form of the cell, in which it needn't be a typical one", "charges": [{"charge": "+1", "start": {"vacant_O_site_in_the_perfect_film": {"its_metals_(and_how_many_O_each_has)": "Ga at 1.83 Å (4 O), Zn at 1.89 Å (4 O), Zn at 1.89 Å (5 O)", "Bader_charge_e": -1.29, "electron's_potential_energy_over_the_mean_at_O_eV": 0.6}, "hydrogen_is": "H on metal", "hydrogen": [{"nearest_O_Å": 2.686, "its_metals": "Zn at 1.66 Å (3 O), Zn at 1.67 Å (3 O)", "Bader_charge_e": -0.41}]}, "search": "36 relaxations at neighbouring places, 22 NEBs and 35 saddles", "ionising": "It can give electrons to the conduction band, as it becomes a hydroxyl. In r²SCAN the lowest such way found has its top 1.64 eV over the start. That is only an upper bound, and has no rate, since the band lies well over its true edge at this k-point.", "hops": [{"hop": "from H on metal to a hydroxyl", "saddles_on_the_way": 1, "H_moves_Å": [1.93], "film's_change": {"furthest_move": "Zn by 0.26 Å"}, "saddle": {"its_unstable_mode_moves_most": "H", "hydrogen": [{"nearest_O_Å": 1.316, "next_O_Å": 2.8, "between_those_O_Å": 3.4, "nearest_O's_metals": "Ga at 1.89 Å (4 O), Zn at 1.94 Å (4 O), Zn at 2.01 Å (4 O)", "its_metals": "Zn at 1.85 Å (3 O), Zn at 1.95 Å (3 O)", "Bader_charge_e": 0.1}], "atoms_within_3.5_Å_of_the_moving_H_xyz": "H 0.00 0.00 0.00; O 0.16 1.27 -0.28; Zn 1.27 -1.25 -0.52; Zn -1.13 -1.53 0.43; Zn 0.27 1.98 1.52; Zn 2.10 1.66 -0.67; O 0.58 -1.39 -2.36; Ga -0.53 2.14 -1.81; O -2.41 -1.20 -1.09; O 2.89 -0.04 -0.90; O -1.92 1.19 -2.46; Zn -3.17 0.63 -0.90; In -1.35 -0.85 -3.05; O 2.25 2.30 1.37", "imaginary_wavenumber_cm⁻¹": 1286}, "end": {"hydrogen_is": "a hydroxyl", "hydrogen": [{"nearest_O_Å": 1.002, "next_O_Å": 2.79, "between_those_O_Å": 3.43, "nearest_O's_metals": "Ga at 1.93 Å (4 O), Zn at 2.00 Å (4 O), Zn at 2.05 Å (4 O)", "Bader_charge_e": 0.52}], "trapped_electrons": {"of_the_highest_filled_level": "Zn with 3 O has 19% (and gains 0.51 e), Zn with 3 O has 17% (and gains 0.49 e)", "closest_of_those_metals": "Zn–Zn at 2.55 Å, against 3.15 in the perfect film"}}, "end_over_the_start_eV": {"r²SCAN": 0.93, "HSE06": 0.98, "DD-PBE0": 1.03, "HISS": 1.22, "HSE06, relaxed": 0.97}, "barrier_eV": {"r²SCAN": 1.21, "HSE06": 1.3, "DD-PBE0": 1.35, "HISS": 1.55, "HSE06, relaxed": 1.3}, "barrier's_range_across_methods": {"eV": 0.34, "percent_of_their_mean": 25}, "zero-point_change_eV": -0.09, "rates": {"100 °C": {"prefactor_THz": 660.0, "log10_of_the_rate_per_second": {"r²SCAN": -1.5, "HSE06": -2.8, "DD-PBE0": -3.5, "HISS": -6.2, "HSE06, relaxed": -2.7}, "range_in_decades": 4.6, "H's_rate_over_D's": 3.6}, "250 °C": {"prefactor_THz": 220.0, "log10_of_the_rate_per_second": {"r²SCAN": 2.7, "HSE06": 1.8, "DD-PBE0": 1.3, "HISS": -0.6, "HSE06, relaxed": 1.8}, "range_in_decades": 3.3, "H's_rate_over_D's": 2.3}, "400 °C": {"prefactor_THz": 140.0, "log10_of_the_rate_per_second": {"r²SCAN": 5.1, "HSE06": 4.4, "DD-PBE0": 4.0, "HISS": 2.5, "HSE06, relaxed": 4.4}, "range_in_decades": 2.6, "H's_rate_over_D's": 1.9}}}, {"hop": "from H on metal to a hydroxyl", "saddles_on_the_way": 1, "H_moves_Å": [1.49], "film's_change": {"furthest_move": "O by 0.34 Å"}, "saddle": {"its_unstable_mode_moves_most": "H", "hydrogen": [{"nearest_O_Å": 1.286, "next_O_Å": 2.74, "between_those_O_Å": 2.96, "nearest_O's_metals": "Ga at 1.89 Å (4 O), Ga at 1.89 Å (4 O), In at 2.50 Å (6 O)", "Bader_charge_e": 0.15}], "atoms_within_3.5_Å_of_the_moving_H_xyz": "H 0.00 0.00 0.00; O 0.31 -0.20 1.23; Zn -1.57 -0.41 -1.17; Zn 0.75 0.12 -2.05; Ga 1.69 -1.41 0.79; Ga -1.35 -0.63 2.02; O -2.62 -0.16 0.79; O 2.93 -0.35 -0.08; Zn -0.18 3.06 -0.28; O -0.48 2.63 1.55; O -0.11 2.43 -2.08; O 0.92 -3.04 0.50; O -2.02 -2.35 -0.87; In 0.40 1.56 3.00; O 1.69 -1.89 -2.28", "imaginary_wavenumber_cm⁻¹": 1346}, "end": {"hydrogen_is": "a hydroxyl", "hydrogen": [{"nearest_O_Å": 0.995, "next_O_Å": 2.61, "between_those_O_Å": 2.9, "nearest_O's_metals": "Ga at 1.93 Å (4 O), Ga at 1.95 Å (4 O), In at 2.49 Å (6 O)", "Bader_charge_e": 0.55}], "trapped_electrons": {"of_the_highest_filled_level": "Zn with 3 O has 17% (and gains 0.48 e), Zn with 4 O has 15% (and gains 0.41 e)", "closest_of_those_metals": "Zn–Zn at 2.55 Å, against 3.15 in the perfect film"}}, "end_over_the_start_eV": {"r²SCAN": 1.19, "HSE06": 1.26, "DD-PBE0": 1.36, "HISS": 1.64, "HSE06, relaxed": 1.23}, "barrier_eV": {"r²SCAN": 1.44, "HSE06": 1.52, "DD-PBE0": 1.59, "HISS": 1.84, "HSE06, relaxed": 1.51}, "barrier's_range_across_methods": {"eV": 0.4, "percent_of_their_mean": 25}, "zero-point_change_eV": -0.1, "rates": {"100 °C": {"prefactor_THz": 3000.0, "log10_of_the_rate_per_second": {"r²SCAN": -3.9, "HSE06": -5.0, "DD-PBE0": -6.0, "HISS": -9.3, "HSE06, relaxed": -4.9}, "range_in_decades": 5.4, "H's_rate_over_D's": 3.4}, "250 °C": {"prefactor_THz": 1000.0, "log10_of_the_rate_per_second": {"r²SCAN": 1.2, "HSE06": 0.4, "DD-PBE0": -0.3, "HISS": -2.7, "HSE06, relaxed": 0.5}, "range_in_decades": 3.8, "H's_rate_over_D's": 2.3}, "400 °C": {"prefactor_THz": 660.0, "log10_of_the_rate_per_second": {"r²SCAN": 4.1, "HSE06": 3.4, "DD-PBE0": 2.9, "HISS": 1.1, "HSE06, relaxed": 3.5}, "range_in_decades": 3.0, "H's_rate_over_D's": 1.9}}, "notes": ["At the end, in r²SCAN, the highest filled level lies over the conduction edge or within 0.3 eV of it, so in a larger cell the band may take its electrons."]}, {"hop": "H moves among the metals", "saddles_on_the_way": 1, "H_moves_Å": [3.22], "film's_change": {"furthest_move": "O by 1.69 Å", "move_over_0.5_Å": "2 O and 1 Zn", "bonds_broken": "1 Zn–O", "bonds_made": "2 Zn–O"}, "saddle": {"its_unstable_mode_moves_most": "O", "hydrogen": [{"nearest_O_Å": 2.322, "its_metals": "Zn at 1.76 Å (3 O), Zn at 1.76 Å (4 O), Zn at 2.16 Å (4 O)", "Bader_charge_e": -0.41}], "moving_O's_metals": "Zn at 1.88 Å (4 O), Zn at 1.90 Å (4 O), Zn at 1.92 Å (3 O)", "atoms_within_3.5_Å_of_the_moving_O_xyz": "O 0.00 0.00 0.00; Zn 1.20 -0.46 -1.37; Zn -0.51 1.53 1.01; Zn -1.08 -1.15 1.11; H -0.39 -0.14 2.38; Zn 1.34 0.14 2.29; O 2.46 1.19 -0.98; O 1.96 -2.07 -0.68; O -2.42 1.17 1.26; O 0.62 0.43 -3.10; Zn -1.30 0.87 -2.83; O -2.79 -1.70 0.44; O 2.42 1.73 1.54; O -0.51 -3.16 0.99; O -0.02 3.36 0.50; O -2.05 2.24 -1.64", "imaginary_wavenumber_cm⁻¹": 140}, "end": {"hydrogen_is": "H on metal", "hydrogen": [{"nearest_O_Å": 2.418, "its_metals": "Zn at 1.61 Å (3 O), Zn at 1.70 Å (4 O), Zn at 2.19 Å (3 O)", "Bader_charge_e": -0.41}]}, "end_over_the_start_eV": {"r²SCAN": 1.3, "HSE06": 1.29, "DD-PBE0": 1.29, "HISS": 1.3}, "barrier_eV": {"r²SCAN": 1.98, "HSE06": 1.98, "DD-PBE0": 2.0, "HISS": 2.08, "HSE06, relaxed": 1.98}, "barrier's_range_across_methods": {"eV": 0.1, "percent_of_their_mean": 5}, "zero-point_change_eV": -0.03, "rates": {"100 °C": {"prefactor_THz": 13.0, "log10_of_the_rate_per_second": {"r²SCAN": -13.6, "HSE06": -13.7, "DD-PBE0": -13.9, "HISS": -15.0, "HSE06, relaxed": -13.7}, "range_in_decades": 1.4, "H's_rate_over_D's": 1.2}, "250 °C": {"prefactor_THz": 12.0, "log10_of_the_rate_per_second": {"r²SCAN": -6.0, "HSE06": -6.0, "DD-PBE0": -6.2, "HISS": -7.0, "HSE06, relaxed": -6.1}, "range_in_decades": 1.0, "H's_rate_over_D's": 1.1}, "400 °C": {"prefactor_THz": 11.0, "log10_of_the_rate_per_second": {"r²SCAN": -1.8, "HSE06": -1.8, "DD-PBE0": -1.9, "HISS": -2.6, "HSE06, relaxed": -1.8}, "range_in_decades": 0.8, "H's_rate_over_D's": 1.1}}, "notes": ["At the end, relaxing in HSE06 led to another structure, with a move of 0.8 Å, so that has no value."]}]}], "note_on_the_runs": "A run of rough relaxations has up to four, with the time of all and the steps of the longest.", "run_times": ["rough r²SCAN relaxations of a search, in our DFT code, 35 runs (162 atoms): 238 to 824 s each on 8 vCPUs (AMD EPYC).", "rough r²SCAN bands, with their saddles and descents, in our DFT code, 47 runs (162 atoms): 247 to 2,499 s each on 8 vCPUs (AMD EPYC).", "r²SCAN saddle search and single point, in our DFT code, 4 runs (162 atoms): 210 to 451 s each on 8 vCPUs (AMD EPYC).", "single points in HSE06, DD-PBE0, HISS, with the search for lower states, in our DFT code, 6 runs (162 atoms): 39 to 126 s each on one H200.", "HSE06 saddle search and single point, in our DFT code, 3 runs (162 atoms): 28 to 39 s each on one H200.", "r²SCAN relaxation and single point, in our DFT code, 3 runs (162 atoms): 205 to 261 s each on 8 vCPUs (AMD EPYC).", "HSE06 relaxation and single point, in our DFT code, 3 runs (162 atoms): 21 to 30 s each on one H200.", "the whole cell's rough r²SCAN force constants, by finite differences, in our DFT code, 4 runs (162 atoms): 160 to 196 s each on one H200."]}